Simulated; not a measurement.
{"series": "F at the Σ7 (321)[-111] symmetric tilt boundary of fcc metals", "what_changes": "the host", "about": "These values are gathered from the members' own records, and the series may have further members that aren't given here. A pair of members is compared in the methods that have both. The methods disagree on it if two put it in opposite orders, each by more than any stated margin, and it's otherwise too close to tell if one is within that margin. Signs are counted likewise. A percentage is null where the mean size is within the margin. Agreement between methods doesn't show that they're right.", "quantities": [{"quantity": "segregation energy, in eV: the guest's lowest form at the boundary less its lowest in the bulk, so negative where it's bound", "methods_and_checks": ["r²SCAN relaxations, from a learned potential's search, with the other methods as single points on those structures, scaled to their own lattices. They're at 0 K, with one guest in a small periodic cell. In our tests on 14 cases in metals, twice the area moved the lowest segregation energy by 0.04 eV on average (6% of the mean size, and at most 0.20 eV), and the change in the work of separation by 0.05 eV on average (5% of the mean size, and at most 0.39 eV). Harder searches on other potentials found a form over 0.05 eV lower, in the bulk or at the boundary, in none of 40 random cases, and on the faces in 1 of 40. This sort missed its lab check, of segregation energies in metals. Differences between guests' enthalpies in one metal were off by 0.43 eV, or 139% of their measured size. The median of three of our higher-energy boundaries stood for a polycrystal. Ours is the lowest site's energy at 0 K, while a measurement is made hot, and averages over many sites."], "members": [{"member": "Cu", "r²SCAN": -1.05, "PBEsol": -1.0, "RPBE": -0.88}, {"member": "Rh", "r²SCAN": -1.4, "PBEsol": -1.46, "RPBE": -1.29}, {"member": "Ir", "r²SCAN": -1.66, "PBEsol": -1.64, "RPBE": -1.54}], "agreement": {"margin": 0.05, "all methods": {"on_each_member's_sign": {"agree": 3, "disagree": 0}, "on_each_pair's_order": {"agree": 3, "disagree": 0}}, "PBEsol against r²SCAN": {"on_each_member's_sign": {"agree": 3, "disagree": 0}, "on_each_pair's_order": {"agree": 3, "disagree": 0}, "mean_difference": 0.00333, "mean_absolute_difference_as_percent_of_the_mean_size": 3.2, "mean_absolute_difference_in_changes_between_members_as_percent_of_their_mean_size": 18.0}, "RPBE against r²SCAN": {"on_each_member's_sign": {"agree": 3, "disagree": 0}, "on_each_pair's_order": {"agree": 3, "disagree": 0}, "mean_difference": 0.133, "mean_absolute_difference_as_percent_of_the_mean_size": 9.7, "mean_absolute_difference_in_changes_between_members_as_percent_of_their_mean_size": 9.8}}}, {"quantity": "change in the ideal work of separation, in eV for each guest, when the boundary is parted into two free faces, with the guest in its lowest form on or just under either face", "methods_and_checks": ["r²SCAN relaxations, from a learned potential's search, with the other methods as single points on those structures, scaled to their own lattices. They're at 0 K, with one guest in a small periodic cell. In our tests on 14 cases in metals, twice the area moved the lowest segregation energy by 0.04 eV on average (6% of the mean size, and at most 0.20 eV), and the change in the work of separation by 0.05 eV on average (5% of the mean size, and at most 0.39 eV). Harder searches on other potentials found a form over 0.05 eV lower, in the bulk or at the boundary, in none of 40 random cases, and on the faces in 1 of 40. This sort passed its lab check, of the sign of a guest's effect on cohesion in metals. Most of those measurements are loose, and the size of the change is unchecked."], "members": [{"member": "Cu", "r²SCAN": -1.7, "PBEsol": -1.83, "RPBE": -1.7}, {"member": "Rh", "note": "In r²SCAN, on the faces, the cell without the guest is magnetic, which may be an artefact.", "r²SCAN": -2.89, "PBEsol": -3.17, "RPBE": -2.97}, {"member": "Ir", "r²SCAN": -3.55, "PBEsol": -3.77, "RPBE": -3.7}], "agreement": {"margin": 0.05, "all methods": {"on_each_member's_sign": {"agree": 3, "disagree": 0}, "on_each_pair's_order": {"agree": 3, "disagree": 0}}, "PBEsol against r²SCAN": {"on_each_member's_sign": {"agree": 3, "disagree": 0}, "on_each_pair's_order": {"agree": 3, "disagree": 0}, "mean_difference": -0.21, "mean_absolute_difference_as_percent_of_the_mean_size": 7.7, "mean_absolute_difference_in_changes_between_members_as_percent_of_their_mean_size": 8.1}, "RPBE against r²SCAN": {"on_each_member's_sign": {"agree": 3, "disagree": 0}, "on_each_pair's_order": {"agree": 3, "disagree": 0}, "mean_difference": -0.0767, "mean_absolute_difference_as_percent_of_the_mean_size": 2.8, "mean_absolute_difference_in_changes_between_members_as_percent_of_their_mean_size": 8.1}}}]}